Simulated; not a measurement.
{"formula": "RhSBr", "space_group": "F-43m", "property": "Bader charges", "method": {"name": "r²SCAN, with Bader's analysis of the density", "program": "our DFT code", "known_error": "In our tests on over 100 crystals, our DFT code's and VASP's mean charges of an element differed by 0.01 e in the median, and by about 0.3 e at most, in perchlorates, where our DFT code's match a calculation with all the electrons."}, "notes": ["A Bader charge is not an oxidation state: in a salt it's usually smaller, and in an alloy it also counts how the atoms share the space.", "Our own script averages the atoms' charges, and gives any maximum of the density on a bond between two like atoms of a non-metal or metalloid to those atoms.", "The remaining notes are on the crystal's structure and ground state.", "In our tests on compounds of Rh, Ir, Pd, Pt or Au with oxygen or a halogen, the gap in r²SCAN was typically 30 to 50% narrower than HSE06's, which may itself be too wide."], "values": {"mean_charges_e": {"Rh": 0.59, "S": -0.23, "Br": -0.36}, "mean_basin_volumes_Å3": {"Rh": 15.0, "S": 24.5, "Br": 28.9}}, "structure": {"cell": {"a": 10.32}, "sites": [["Rh", "16e", 0.1175, 0.1175, 0.1175], ["S", "16e", 0.8958, 0.8958, 0.8958], ["Br", "16e", 0.3718, 0.3718, 0.3718]], "relaxed_in": "r²SCAN", "starting_structure": "a guess, made by putting other elements into another crystal's structure, and relaxing or resizing it with learned potentials"}, "ground_state": {"method": "r²SCAN", "program": "our DFT code", "energy_above_hull_meV_per_atom": 2, "magnetic_order": "none"}, "run_times": {"this_property": ["Our DFT code, r²SCAN single point with Bader charges (12 atoms, 5×5×5 k-mesh): 23 s on 4 vCPUs (Intel Xeon)."]}}